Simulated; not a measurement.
{"series": "Pairs of Al on a site of Si with a defect on a site of Si in β-Si3N4, at the charge -1", "what_changes": "the partner", "about": "These values are gathered from the members' own records, and the series may have further members that aren't given here. A pair of members is compared in the methods that have both. The methods disagree on it if two put it in opposite orders, each by more than any stated margin, and it's otherwise too close to tell if one is within that margin. Signs are counted likewise. A percentage is null where the mean size is within the margin. Agreement between methods doesn't show that they're right.", "quantities": [{"quantity": "the relaxation volume with the Fermi level tied to the valence band's edge, in Å³", "methods_and_checks": ["Plane-wave PAW DFT, from supercells' stresses, with each method on its own lattice. Against measurements, and as a share of their mean size, HSE06 missed the volumes of 12 dopants in Si, Ge, GaAs and diamond by 20% on average, the pressure shifts of 16 levels in Si, Ge, GaAs and InP by 19%, and the traceless dipoles of 6 defects in Si and diamond by 26%, with every clear sign right. Most of those levels' shifts are largely the band's own. No other host was checked, and so no oxide or nitride."], "members": [{"member": "Al on a site of Si", "HSE06": 9.5, "DD-r²SCAN": 9.4, "r²SCAN": 9.5}, {"member": "B on a site of Si", "HSE06": -2.2, "DD-r²SCAN": -1.9, "r²SCAN": -2.1}, {"member": "C on a site of Si", "HSE06": -6.6, "DD-r²SCAN": -6.3, "r²SCAN": -6.1}, {"member": "Mg on a site of Si", "HSE06": 11.0, "DD-r²SCAN": 10.8, "r²SCAN": 11.4, "HSEsol": 10.5}], "agreement": {"margin": 0.7, "all methods": {"on_each_member's_sign": {"agree": 4, "disagree": 0}, "on_each_pair's_order": {"agree": 6, "disagree": 0}}, "DD-r²SCAN against HSE06": {"on_each_member's_sign": {"agree": 4, "disagree": 0}, "on_each_pair's_order": {"agree": 6, "disagree": 0}, "mean_difference": 0.075, "mean_absolute_difference_as_percent_of_the_mean_size": 3.1, "mean_absolute_difference_in_changes_between_members_as_percent_of_their_mean_size": 2.9}, "r²SCAN against HSE06": {"on_each_member's_sign": {"agree": 4, "disagree": 0}, "on_each_pair's_order": {"agree": 6, "disagree": 0}, "mean_difference": 0.25, "mean_absolute_difference_as_percent_of_the_mean_size": 3.4, "mean_absolute_difference_in_changes_between_members_as_percent_of_their_mean_size": 2.8}}}]}